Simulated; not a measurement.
{"film": "amorphous In–Ga oxide (In:Ga = 1:2)", "defect": "one added O", "series": "Added O atoms in amorphous In–Ga oxide (In:Ga = 1:2), from site to site", "method": "Plane-wave PAW DFT in our DFT code, at the one k-point (¼, ¼, ¼) and at the film's own fixed lattice. r²SCAN found the structures, with the middle of a smooth cutoff at 330 eV in the searches and then at 540 eV. HSE06, DD-PBE0 and HISS are single points at those structures, at 510 eV. DD-PBE0 has 1/ε∞ = 0.284 of exact exchange, by the film's calculated ε∞, and HISS is a double range-separated hybrid. An even number of electrons was relaxed without spin, and then tested for a lower magnetic state in r²SCAN, but in the hybrids only at a peroxide's saddles with a narrow gap. \"HSE06, relaxed\" is no single point, but has each structure converged again in HSE06. At each charge DFT relaxed starting structures about the site. Where a first round of those gave a form of the wanted sort, with an even number of electrons, a learned potential proposed more. The lowest form of that sort was taken, which needn't be the lowest in the cell. Where hops were searched, it then settled, step by step, into any lower minimum that it reaches with its charge kept, either over less than 0.2 eV or, if that minimum is no hop away, by a way no higher than its lowest hop. The film wasn't annealed about it. At −2 the added O is an oxide ion like the rest, and is taken to be the one that is left over when all O are matched to the perfect film's sites by the least movement. At 0 two O are bonded, as a peroxide. The first starts lay within about 3.5 Å of the chosen O, and were followed wherever they relaxed to. The charge −1, which has one hole within 4.2 Å of the added O, was searched from their forms. A single hole counts as trapped if two atoms have at least 0.45 of its spin in r²SCAN, by Hirshfeld's moments. r²SCAN tends to spread a hole, and to distort the film too little about it. It may find none where a hybrid would, and the hybrids' single points may bind one too weakly. That, or a missed form, would make the correlation energy U too low. So a hole was also relaxed in HSE06 directly, with the metals pushed back from one O near the defect, and the spin set there. It began from r²SCAN's lowest minimum, or from the form with no hole, and r²SCAN's starts may include its result. In \"HSE06, relaxed\", levels and comparisons between sites take the lower of the two forms, unless that hole went over 4.2 Å away. Where it's over 0.1 eV the lower, those comparisons leave out the other methods' values that involve this charge, as a film's means always do. They leave out those values in every method where HSE06's hole didn't stay at the defect, and r²SCAN's lies over 0.2 eV above one that spread or went elsewhere. A hop moves the defect by over 1.5 Å, or changes which anions are bonded to each other. It keeps its charge all the way, and in r²SCAN has a barrier back of at least 0.15 eV. Ways on which the charge leaves for a band weren't aimed at, and don't count. An oxide ion often moves by pushing on the next, so any O within 3 Å of it may make that move. But where the spare's own place moves no more than 1.5 Å, it's called a rearrangement, and isn't ranked among the ion's hops. A peroxide's paths were searched without spin, so a lower one on which its two holes part would be missed. A hop's barrier is r²SCAN's highest saddle over the start, with no zero-point energy or correction for images. Where it has several, those within 0.1 eV of that one were tested too, and some lower ones, as where its prefactor is large. So was every saddle at which a peroxide's bond is over 1.6 Å long, or shared with a third O, as the hybrids raise those. Its rate adds the waiting time over any of them that lengthens the wait by a quarter or more in some method. An untested one may still be the slowest. A rate is along that one way, and counts no time in any minimum but the start. A hop's end may fall further. A single hop may be undone, so these aren't the activation energies of diffusion. Climbing-image nudged elastic bands (NEBs) ran towards the likeliest neighbouring minima. A saddle was sought at each hump, and any that converged was relaxed down both sides, until saddles, or NEBs with no hump, joined the two ends, or a few rounds had run. The lowest hops found are given, with each sort of end in turn. Rates are from harmonic transition-state theory with quantum modes and no thermal expansion, times Skodje and Truhlar's tunnelling factor for a parabolic barrier. A prefactor is one saddle's rate divided by exp(−barrier/kT), so it includes the zero-point energy, which the barrier leaves out. Every method's rate has r²SCAN's prefactor, in which any other mode within 15 cm⁻¹ of zero counts as 15. The modes are the whole cell's, at the lower cutoff. Structures and charges are r²SCAN's. A way that was still unjoined after a few rounds of NEBs was dropped, unless those put it under every joined hop, in which case more were run. In, Ga and Zn count as bonded to O, F or N within 2.65, 2.35 and 2.5 Å, and to Cl within 0.35 more. Two anions are bonded within 2.1 Å, or 2.3 with Cl. A metal's count of O leaves out an added O₂. Its bond to O is broken or made if it passes that length by 0.15 Å on both sides.", "film's_making": "The film is modelled by 8 cubic, periodic and stoichiometric cells of 180 atoms, with no surface and no hydrogen of their own. A learned potential cooled each from a melt, at 10 K/ps from 1,900 to 700 K, at no pressure. r²SCAN relaxed the cells to zero pressure, though a cube keeps a shear stress of about 1 GPa, and aged them: it put a vacancy (neutral, and +2) or a proton at each O, or a hydride beside each metal atom, relaxed, undid that and relaxed again, and kept any form that was over 0.04 eV lower with no O–O or metal–metal bond. A wider search can still find lower ones. A sputtered or ALD film isn't made so, and its structure may differ.", "known_errors": "At 14 sites of seven such defects in two compositions, r²SCAN's search was repeated with about twice the starts and paths. Two, of F and Cl in an O's place, found lower starts and hadn't ended. Of the others' 14 lowest barriers, eight stayed within 0.05 eV, and six fell, by 3 to 23%, so a lower hop is often missed. Converged again in cells four times as large, in r²SCAN at the lower cutoff, 13 barriers moved by 0.06 eV (root mean square; 4% of their mean), and one of them by about 20%. Another, which moves 26 atoms, didn't converge there. At the same structures, 94 r²SCAN barriers, none of them O₂'s, differed in VASP by 0.05 eV (root mean square; 4% of their mean), and the oxide ion's by 9%. Against the RPA at the same structures, 131 barriers of F, Cl, N₂ and the oxide ion differed by 8% in r²SCAN, 4% in HSE06, 5% in DD-PBE0 and 14% in HISS (root mean squares, over their mean of 1.3 eV). But 31 of a peroxide were on average 5% under the RPA's in r²SCAN, and 28% over it in HSE06, 33% in DD-PBE0 and 55% in HISS. These defects' prefactors weren't tested, and nor was the harmonic approximation.", "lab_check": "We know of no measured barrier or rate that is surely this defect's, so these values are unchecked.", "cell": {"atoms": "In24 Ga48 O108", "side_Å": 13.11, "film's_density_g/cm³": 5.82}, "site": "cell 7, site 105, an O that was chosen at random, apart from its cell's others", "charges": [{"charge": "−2", "start": {"it_is": "an oxide ion", "its_anions": [{"atom": "O", "its_metals_(and_how_many_O_each_has)": "Ga at 1.90 Å (5 O), Ga at 2.00 Å (5 O), In at 2.19 Å (6 O), In at 2.23 Å (6 O)", "Bader_charge_e": -1.33}]}, "other_charges'_lowest_forms,_with_electrons_at_the_conduction_edge": {"0": {"away_Å": 5.3, "over_this_start,_with_that_move_but_no_barrier_eV": {"r²SCAN": 2.62, "HSE06": 2.99, "DD-PBE0": 3.91, "HISS": 4.03, "HSE06, relaxed": 3.05}}, "−1": {"away_Å": 0.1, "over_this_start,_with_that_move_but_no_barrier_eV": {"r²SCAN": 1.48, "HSE06": 1.85, "DD-PBE0": 2.31, "HISS": 2.35, "HSE06, relaxed": 1.89}}}, "search": "43 relaxations at neighbouring places, 37 NEBs and 35 saddles, some of which may be the same", "hops": [{"hop": "the spare oxide ion moves on", "the_spare's_place_moves,_whichever_O_takes_it,_by_Å": 3.25, "saddles_on_the_way": 2, "film's_change": {"furthest_move": "O by 1.83 Å", "move_over_0.5_Å": "3 O", "bonds_broken": "3 In–O and 2 Ga–O", "bonds_made": "2 In–O and 1 Ga–O"}, "saddle": {"its_unstable_mode_moves_most": "O", "moving_O's_metals": "Ga at 1.82 Å (5 O), Ga at 1.87 Å (5 O), In at 2.48 Å (6 O)", "atoms_within_3.5_Å_of_the_moving_O_xyz": "O 0.00 0.00 0.00; Ga -1.39 1.07 0.48; Ga 1.43 -0.83 -0.89; In 0.48 -1.26 2.07; O -1.54 -0.57 1.89; O 1.95 0.81 -1.60; O 2.15 -1.49 0.71; O -0.91 2.60 -0.59; In 0.27 1.85 -2.18; O 0.51 -2.33 -1.67; O -2.92 0.37 -0.42; In -2.16 -0.82 -2.23; O -0.07 -3.11 1.15; O -2.22 -2.34 -0.85; Ga -0.66 -3.26 -0.57; O -1.47 1.00 -2.94", "imaginary_wavenumber_cm⁻¹": 113}, "end": {"it_is": "an oxide ion", "its_anions": [{"atom": "O", "its_metals_(and_how_many_O_each_has)": "Ga at 1.90 Å (5 O), In at 2.09 Å (6 O), Ga at 2.18 Å (5 O), In at 2.19 Å (6 O)", "Bader_charge_e": -1.32}]}, "end_over_the_start_eV": {"r²SCAN": 0.5, "HSE06": 0.53, "DD-PBE0": 0.56, "HISS": 0.62, "HSE06, relaxed": 0.53}, "barrier_eV": {"r²SCAN": 0.68, "HSE06": 0.72, "DD-PBE0": 0.75, "HISS": 0.83, "HSE06, relaxed": 0.71}, "barrier's_range_across_methods": {"eV": 0.15, "percent_of_their_mean": 21}, "zero-point_change_eV": -0.05, "other_saddles_that_slow_it": [{"over_r²SCAN's_highest_eV": {"r²SCAN": -0.01, "HSE06": 0.0, "DD-PBE0": 0.01, "HISS": 0.04}, "imaginary_wavenumber_cm⁻¹": 120, "zero-point_change_eV": -0.07, "prefactor_THz": {"100 °C": 700.0, "250 °C": 590.0, "400 °C": 550.0}}], "rates": {"100 °C": {"prefactor_THz": 340.0, "log10_of_the_rate_per_second": {"r²SCAN": 5.3, "HSE06": 4.6, "DD-PBE0": 4.3, "HISS": 3.0, "HSE06, relaxed": 4.8}, "range_in_decades": 2.3}, "250 °C": {"prefactor_THz": 310.0, "log10_of_the_rate_per_second": {"r²SCAN": 7.8, "HSE06": 7.4, "DD-PBE0": 7.1, "HISS": 6.2, "HSE06, relaxed": 7.5}, "range_in_decades": 1.6}, "400 °C": {"prefactor_THz": 290.0, "log10_of_the_rate_per_second": {"r²SCAN": 9.3, "HSE06": 8.9, "DD-PBE0": 8.7, "HISS": 8.0, "HSE06, relaxed": 9.0}, "range_in_decades": 1.3}}, "notes": ["Its rates count the other saddle given too, while the barrier and the prefactor beside them are those of r²SCAN's highest alone. A height over it is from single points at both saddles, as the search left them, with spin tested only at a narrow gap. Relaxed HSE06 takes HSE06's."]}, {"hop": "the spare oxide ion moves on", "the_spare's_place_moves,_whichever_O_takes_it,_by_Å": 4.38, "saddles_on_the_way": 3, "film's_change": {"furthest_move": "O by 2.63 Å", "move_over_0.5_Å": "22 O, 6 Ga and 4 In", "bonds_broken": "8 In–O and 6 Ga–O", "bonds_made": "7 In–O and 10 Ga–O"}, "saddle": {"its_unstable_mode_moves_most": "O", "moving_O's_metals": "Ga at 2.00 Å (5 O), In at 2.03 Å (4 O), In at 2.08 Å (6 O)", "atoms_within_3.5_Å_of_the_moving_O_xyz": "O 0.00 0.00 0.00; Ga 0.08 0.89 1.79; In -1.40 -1.33 -0.60; In 1.17 1.32 -1.11; O -1.65 0.13 1.95; O 0.56 2.39 0.77; Ga 2.19 -1.13 1.02; O 2.68 0.16 -0.12; O 1.25 -0.39 2.47; O -0.17 1.13 -2.79; O -1.13 -2.70 0.99; O -0.57 -1.88 -2.39; O 1.72 -2.74 0.17; O -3.27 -0.50 -0.09; In -2.87 1.52 0.73", "imaginary_wavenumber_cm⁻¹": 72}, "end": {"it_is": "an oxide ion", "its_anions": [{"atom": "O", "its_metals_(and_how_many_O_each_has)": "Ga at 1.87 Å (5 O), Ga at 1.95 Å (6 O), In at 2.35 Å (6 O)", "Bader_charge_e": -1.3}]}, "end_over_the_start_eV": {"r²SCAN": 0.74, "HSE06": 0.8, "DD-PBE0": 0.85, "HISS": 1.06, "HSE06, relaxed": 0.8}, "barrier_eV": {"r²SCAN": 1.24, "HSE06": 1.29, "DD-PBE0": 1.36, "HISS": 1.58, "HSE06, relaxed": 1.28}, "barrier's_range_across_methods": {"eV": 0.34, "percent_of_their_mean": 25}, "zero-point_change_eV": -0.1, "other_saddles_that_slow_it": [{"over_r²SCAN's_highest_eV": {"r²SCAN": -0.19, "HSE06": -0.15, "DD-PBE0": -0.15, "HISS": -0.13}, "imaginary_wavenumber_cm⁻¹": 73, "zero-point_change_eV": -0.09, "prefactor_THz": {"100 °C": 370.0, "250 °C": 260.0, "400 °C": 220.0}}], "rates": {"100 °C": {"prefactor_THz": 1600.0, "log10_of_the_rate_per_second": {"r²SCAN": -1.6, "HSE06": -2.3, "DD-PBE0": -3.1, "HISS": -6.2, "HSE06, relaxed": -2.1}, "range_in_decades": 4.6}, "250 °C": {"prefactor_THz": 1100.0, "log10_of_the_rate_per_second": {"r²SCAN": 3.0, "HSE06": 2.5, "DD-PBE0": 1.9, "HISS": -0.3, "HSE06, relaxed": 2.6}, "range_in_decades": 3.3}, "400 °C": {"prefactor_THz": 930.0, "log10_of_the_rate_per_second": {"r²SCAN": 5.6, "HSE06": 5.2, "DD-PBE0": 4.7, "HISS": 3.0, "HSE06, relaxed": 5.3}, "range_in_decades": 2.6}}, "notes": ["Its rates count the other saddle given too, while the barrier and the prefactor beside them are those of r²SCAN's highest alone. A height over it is from single points at both saddles, as the search left them, with spin tested only at a narrow gap. Relaxed HSE06 takes HSE06's.", "Much of the cell rearranges on the way, so its barrier and prefactor may depend strongly on the cell's size."]}], "barriers_of_the_other_hops_that_were_found,_in_r²SCAN_at_the_lower_cutoff_eV": [1.67, 1.76, 2.36], "notes": ["While its hops were searched, it settled 0.05 eV under the first search's lowest form, in r²SCAN, and they start from there."]}, {"charge": "0", "start": {"it_is": "a peroxide ion", "bonds": ["O–O at 1.536 Å"], "its_anions": [{"atom": "O", "its_metals_(and_how_many_O_each_has)": "Ga at 1.82 Å (5 O)", "Bader_charge_e": -0.7}, {"atom": "O", "its_metals_(and_how_many_O_each_has)": "Ga at 1.81 Å (4 O), Ga at 2.22 Å (5 O)", "Bader_charge_e": -0.73}]}, "other_charges'_lowest_forms,_with_electrons_at_the_conduction_edge": {"−1": {"away_Å": 5.4, "over_this_start,_with_that_move_but_no_barrier_eV": {"r²SCAN": -1.14, "HSE06": -1.14, "DD-PBE0": -1.61, "HISS": -1.68, "HSE06, relaxed": -1.16}}, "−2": {"away_Å": 5.3, "over_this_start,_with_that_move_but_no_barrier_eV": {"r²SCAN": -2.62, "HSE06": -2.99, "DD-PBE0": -3.91, "HISS": -4.03, "HSE06, relaxed": -3.05}}}, "search": "36 relaxations at neighbouring places, 18 NEBs and 21 saddles, some of which may be the same", "hops": [{"hop": "the O–O bond passes to another pair of O", "saddles_on_the_way": 2, "film's_change": {"furthest_move": "O by 2.39 Å", "move_over_0.5_Å": "3 O", "bonds_broken": "3 Ga–O", "bonds_made": "1 In–O and 3 Ga–O"}, "saddle": {"its_unstable_mode_moves_most": "O", "bonds": ["O–O at 1.814 Å"], "its_anions": [{"atom": "O", "its_metals_(and_how_many_O_each_has)": "Ga at 1.99 Å (5 O)", "Bader_charge_e": -0.63}, {"atom": "O", "its_metals_(and_how_many_O_each_has)": "Ga at 1.94 Å (5 O), Ga at 1.96 Å (4 O), In at 2.26 Å (6 O)", "Bader_charge_e": -1.0}], "moving_O's_metals": "Ga at 1.99 Å (5 O)", "atoms_within_3.5_Å_of_the_moving_O_xyz": "O 0.00 0.00 0.00; O -0.04 1.09 1.45; Ga -1.31 -0.12 -1.49; O 0.10 -1.25 -1.79; Ga -0.54 -0.38 2.60; Ga 1.48 -2.12 -1.12; O 1.43 -1.20 2.17; O -2.37 1.39 -0.83; O 2.82 -1.15 -0.31; In -2.07 2.03 1.12; Ga 2.80 -0.12 1.48; O -2.30 0.31 2.40; O -1.06 0.80 -3.14; Ga 1.27 2.20 2.39", "imaginary_wavenumber_cm⁻¹": 267}, "end": {"it_is": "a peroxide ion", "bonds": ["O–O at 1.470 Å"], "its_anions": [{"atom": "O", "its_metals_(and_how_many_O_each_has)": "Ga at 1.90 Å (4 O), Ga at 2.11 Å (5 O)", "Bader_charge_e": -0.69}, {"atom": "O", "its_metals_(and_how_many_O_each_has)": "Ga at 1.94 Å (4 O), In at 2.25 Å (6 O)", "Bader_charge_e": -0.72}]}, "end_over_the_start_eV": {"r²SCAN": 0.04, "HSE06": 0.05, "DD-PBE0": 0.05, "HISS": 0.03, "HSE06, relaxed": 0.06}, "barrier_eV": {"r²SCAN": 1.05, "HSE06": 1.41, "DD-PBE0": 1.49, "HISS": 1.72, "HSE06, relaxed": 1.41}, "barrier's_range_across_methods": {"eV": 0.67, "percent_of_their_mean": 47}, "zero-point_change_eV": -0.06, "rates": {"100 °C": {"prefactor_THz": 14.0, "log10_of_the_rate_per_second": {"r²SCAN": -1.0, "HSE06": -5.8, "DD-PBE0": -7.0, "HISS": -10.1, "HSE06, relaxed": -6.0}, "range_in_decades": 9.0}, "250 °C": {"prefactor_THz": 11.0, "log10_of_the_rate_per_second": {"r²SCAN": 2.9, "HSE06": -0.5, "DD-PBE0": -1.3, "HISS": -3.5, "HSE06, relaxed": -0.6}, "range_in_decades": 6.4}, "400 °C": {"prefactor_THz": 9.4, "log10_of_the_rate_per_second": {"r²SCAN": 5.1, "HSE06": 2.5, "DD-PBE0": 1.8, "HISS": 0.1, "HSE06, relaxed": 2.4}, "range_in_decades": 5.0}}}], "barriers_of_the_other_hops_that_were_found,_in_r²SCAN_at_the_lower_cutoff_eV": [1.1, 1.21, 1.55, 1.65, 1.86], "notes": ["r²SCAN's search also met a minimum 0.10 eV under the start, with the defect 3.4 Å away and 9 of the atoms moved by over 0.5 Å.", "In r²SCAN, HSE06, DD-PBE0, HISS and relaxed HSE06, another charge's lowest form lies under the top of every hop that was found, so it may sooner change its charge in a film that has free electrons. Doing so in place may take more."]}], "note_on_the_runs": "A run of rough relaxations has up to four, with the time of all and the steps of the longest.", "run_times": ["rough r²SCAN relaxations of a search, in our DFT code, 21 runs (181 atoms): 289 to 1,962 s each on 4 vCPUs (AMD EPYC, Intel Xeon).", "rough r²SCAN bands, with their saddles and descents, in our DFT code, 55 runs (181 atoms): 299 to 9,473 s each on 4 vCPUs (AMD EPYC, AMD EPYC 9755, Intel Xeon).", "r²SCAN saddle search and single point, in our DFT code, 3 runs (181 atoms): 402 to 418 s each on 8 vCPUs (AMD EPYC).", "single points in HSE06, DD-PBE0, HISS, with the search for lower states, in our DFT code, 6 runs (181 atoms): 39 to 46 s each on one H100.", "HSE06 saddle search and single point, in our DFT code, 3 runs (181 atoms): 35 to 46 s each on one H100.", "r²SCAN relaxation and single point, in our DFT code, 3 runs (181 atoms): 215 to 294 s each on 8 vCPUs (AMD EPYC, AMD EPYC 9755, Intel Xeon).", "HSE06 relaxation and single point, in our DFT code, 3 runs (181 atoms): 22 to 25 s each on one H100.", "the whole cell's rough r²SCAN force constants, by finite differences, in our DFT code, 6 runs (181 atoms): 190 to 234 s each on one H100.", "the whole cell's rough r²SCAN force constants, by finite differences, in our DFT code, 2 runs (181 atoms): 16,858 to 16,956 s each on 4 vCPUs (AMD EPYC).", "single points in r²SCAN, HSE06, DD-PBE0, HISS, with the search for lower states, in our DFT code, 6 runs (181 atoms): 40 to 43 s each on one H100."]}